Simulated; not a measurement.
{"formula": "Cs2NaLuAs2", "space_group": "Ibam", "property": "orbital make-up of the electronic states", "method": {"name": "r²SCAN+rVV10, with Löwdin's projections of the states", "program": "our DFT code", "known_error": "In our tests on 61 crystals, our DFT code and VASP agreed within 0.05 eV on a centre and 1 point on a share nine times in ten, but another choice of orbitals often changes a share by 10 to 60% of itself, and typically moves a centre by 0.1 eV, or by 0.3 for an early metal's d and 0.7 for a metal's p."}, "notes": ["Our DFT code projects the states on free atoms' orbitals, made orthogonal by Löwdin's method, and our own script averages over energy, so counts and shares are approximate.", "A shell's centre is the mean energy of the middle 80% of its filled states, over all its element's atoms, and its marks are the means around their 10% and 90% points. Its count includes its share of the bonds, so a formally empty shell has one too.", "Energies are from the valence-band top, and states are counted down to −12 eV, or −17 for Cs 5p, Lu 5d, As 4s and As 4p. A shell may have gaps between its marks, so its centre is a mean and needn't be a level. Weight in a distant band can pull a mark far out, and the centre too.", "The shares of the highest filled and the lowest empty state are means over any states that are degenerate with them. Those within 0.3 eV can differ, since a flatter band nearby can outweigh that state.", "The empty d shell of Cs isn't projected on, so the other atoms' shares take in part of that weight.", "The d shell of Lu is wide enough to take in part of the neighbours' states, so its weight in the filled states can be too high.", "r²SCAN puts Lu's filled 4f levels too high, so their centre is too shallow.", "These states are calculated without spin–orbit coupling, which would split Cs 5p and Lu 4f.", "The remaining notes are on the crystal's structure and ground state.", "The gap in r²SCAN+rVV10 is typically 20 to 30% too narrow, by our tests."], "caution": "Some of these results are doubtful; see the notes after them.", "structure": {"cell": {"a": 7.107, "b": 16.371, "c": 7.018}, "sites": [["Cs", "8j", 0.21, 0.1828, 0], ["Na", "4a", 0, 0, 0.25], ["Lu", "4b", 0.5, 0, 0.25], ["As", "8j", 0.2187, 0.4103, 0]], "relaxed_in": "r²SCAN+rVV10", "starting_structure": "a guess, made by putting other elements into another crystal's structure, and relaxing or resizing it with learned potentials"}, "values": {"filled_shells": {"Cs 5p": {"electrons_per_atom": 5.9, "centre_eV": -9.49, "lower_mark_eV": -10.0, "upper_mark_eV": -9.0}, "Lu 5d": {"electrons_per_atom": 2.0, "centre_eV": null, "lower_mark_eV": null, "upper_mark_eV": -0.7}, "Lu 4f": {"electrons_per_atom": 14.0, "centre_eV": -4.29, "lower_mark_eV": -4.3, "upper_mark_eV": -4.2}, "As 4s": {"electrons_per_atom": 1.6, "centre_eV": -9.19, "lower_mark_eV": -10.1, "upper_mark_eV": -8.4}, "As 4p": {"electrons_per_atom": 4.4, "centre_eV": -1.06, "lower_mark_eV": -2.2, "upper_mark_eV": -0.5}}, "shares_within_0.3_eV_of_the_valence_band_top_percent": {"As 4p": 90, "Lu 5d": 4, "the rest": 6}, "shares_within_0.3_eV_of_the_conduction_band_bottom_percent": {"Lu 5d": 32, "As 4p": 2, "As 4s": 2, "the rest": 65}, "shares_of_the_highest_filled_state_percent": {"As 4p": 95, "the rest": 5}, "shares_of_the_lowest_empty_state_percent": {"Lu 5d": 36, "the rest": 64}}, "ground_state": {"method": "r²SCAN+rVV10", "program": "our DFT code", "energy_above_hull_meV_per_atom": 0, "magnetic_order": "none"}, "notes_on_the_results": {"notes": ["Part of Lu 5d lies far down, among the s bands, which pull its lower mark down to −9.1 eV, and can pull its centre too, which comes out at −2.04 eV, so neither is given as a value.", "The highest energy at which Cs 5p holds most of the states is −9.08 eV, with no empty range between that and the next filled states.", "The rest of the states lies in shells that aren't named, such as most elements' outer s, or in no orbital, as between the atoms. At the conduction-band bottom it is so large that the named shells are a poor description. Most metals' empty p shells aren't projected on, so their neighbours' counts and shares take in part of that weight."]}, "run_times": {"this_property": ["Our DFT code, r²SCAN+rVV10 single point with density of states (12 atoms, 4×4×4 k-mesh, 9×9×9 k-mesh for the density of states): 27 s on 16 vCPUs (AMD EPYC)."]}}